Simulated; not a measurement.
{"property": "how strain changes a point defect's energies", "host": "bixbyite In2O3", "formula": "In2O3", "defect": "Zr on a site of In paired with an interstitial O", "symbol": "Zr_In–O_i", "method": "Plane-wave PAW DFT, in a supercell of 160 sites with one k-point away from Γ, Gaussian smearing of 0.01 eV and no symmetry, at 0 K and without vibrations, dispersion or spin–orbit coupling. Each charge starts from its own lowest site, structure and spin, which a search of many sites, rebonded shapes and random moves had found in r²SCAN and HSE06, without strain and with an older build. HSE06 relaxed the atoms to 0.005 eV/Å without strain, and to 0.01 at each strain of the series. DD-r²SCAN and r²SCAN each moved the atoms again, without strain. Each method has its own lattice and elastic constants, and its cutoff's middle is 510 eV in HSE06, 570 eV in DD-r²SCAN and 570 eV in r²SCAN. DD-r²SCAN is a dielectric-dependent global hybrid on r²SCAN, whose 23.2% of exact exchange is the inverse of r²SCAN's optical permittivity. Each relaxed cell was searched for lower electronic states, with an open shell's net spin held. A strained one starts from the unstrained structure and magnetic order, so another form may come lower under strain. Dipoles come from the stress less the perfect supercell's, averaged over the defect's own symmetry. Charged formation energies have Kumagai and Oba's correction, with r²SCAN's static permittivity and its slope in the strain. Their dipoles take the band edge's own slope, in place of the program's estimated offset.", "known_error": "Against measurements, and as a share of their mean size, HSE06 missed the volumes of 12 dopants in Si, Ge, GaAs and diamond by 20% on average, the pressure shifts of 16 levels in Si, Ge, GaAs and InP by 19%, and the traceless dipoles of 6 defects in Si and diamond by 26%, with every clear sign right. Most of those levels' shifts are largely the band's own. No other host was checked, and so no oxide or nitride.", "definitions": "Strain and stress are positive in tension. The conventional cell's a lies along x and its b in the plane of x and y, and tensors are listed as xx, yy, zz, yz, xz and xy. The elastic dipole is minus the formation energy's slope in the strain, with the atoms' chemical potentials fixed. The relaxation volume is that energy's slope in the pressure, where 1 Å³ is 6.24 meV/GPa. It's the crystal's change of volume at a fixed number of sites. An atom's listed neighbours are only its nearest, and may leave out bonds that are over about a tenth longer. A charged defect's values depend on where its electrons go, and have the Fermi level tied to the valence band's top unless they name the conduction band. Where a strain splits either edge, dipoles and slopes take its mean, while the series takes the highest valence state and the lowest conduction one. Under biaxial strain the crystal is a film on the named plane with a free face, and under uniaxial stress a bar along the named direction with free sides, both by linear elasticity. Slopes are for the printed orientation under each equivalent plane or direction. The series takes at each sign the one that lowers the energy most, as if the defect could turn. Each charge is oriented and turned by itself, so the difference of two charges' printed slopes needn't be a level's. The values hold only for the printed form and its copies under the host's symmetry. Any form on an unlike site or along an unlike bond wasn't strained, though it can lie close in energy and have slopes of the other sign.", "notes": ["At the charge +2: In the search this pair lay above its separated parts at every Fermi level, so it isn't bound, and would last only while they can't move.", "All the methods share a supercell and k-point that needn't have the host's symmetry. Where an unpaired electron has nearly equal orbitals to choose from, that can pick one or turn the dipole."], "host_crystal": {"space_group": "Ia-3", "a_b_c_Å": {"HSE06": [10.139, 10.139, 10.139], "DD-r²SCAN": [10.079, 10.079, 10.079], "r²SCAN": [10.157, 10.157, 10.157]}, "volume_per_atom_Å3": {"HSE06": 13.03, "DD-r²SCAN": 12.8, "r²SCAN": 13.1}, "bulk_modulus_GPa": {"HSE06": 171, "DD-r²SCAN": 186, "r²SCAN": 169}, "elastic_constants_in_HSE06_GPa": {"C11": 260, "C12": 127, "C44": 67}, "band_gap_eV": {"HSE06": 2.64, "DD-r²SCAN": 3.67, "r²SCAN": 1.67}, "gap_under_pressure_meV_per_GPa": {"HSE06": 37.1, "DD-r²SCAN": 35.6, "r²SCAN": 33.7}, "dipole_to_add_per_unit_charge_for_the_conduction_band_in_HSE06_eV": [6.3, 6.3, 6.3, 0.0, 0.0, 0.0]}, "states": [{"charge": 2, "net_spin_μB": 1, "structure_in_HSE06": {"point_group_within_0.04_Å": "1", "in_words": "One Zr has 7 O at 2.04 to 2.21 Å, and lies 0.27 Å from a site of In, which in the perfect crystal has 6 neighbours at a mean 2.19 Å. One O lies between the sites, with 1 O at 1.30 Å, 1 Zr at 2.21 Å and 1 In at 2.23 Å. One O has 1 O at 1.30 Å, 1 Zr at 2.18 Å and 1 In at 2.24 Å, and lies 0.60 Å from a site of O, which in the perfect crystal has 4 neighbours at a mean 2.18 Å. The host's other largest moves are In by 0.36 Å. The largest moments, in μB, are 0.50 on O and 0.39 on O.", "nearest_atoms_Å": ["O -0.61 0.22 -0.72", "O -0.52 -0.78 0.11", "Zr 1.13 0.56 0.61", "O 2.22 1.64 1.95", "O -0.49 1.52 1.45", "O 1.74 2.00 -0.78", "O 1.72 -1.07 1.81", "O 2.00 -0.73 -0.90", "In -2.19 0.19 -2.29", "In -2.13 -2.29 0.49"]}, "Bader_charges_and_volumes_in_HSE06": "Zr +2.68 e and 9.9 Å³; O -0.36 e and 10.2 Å³; O -0.44 e and 10.2 Å³; the perfect host's In +1.97 e and 12.1 Å³; the perfect host's O -1.32 e and 13.6 Å³", "elastic_dipole_eV": {"HSE06": [12.7, 10.4, 10.0, 0.5, 2.0, 2.0], "DD-r²SCAN": [13.4, 11.2, 10.8, 0.6, 2.2, 2.1], "r²SCAN": [12.1, 9.9, 8.8, 0.3, 1.9, 1.7]}, "relaxation_volume_Å3": {"HSE06": 10.3, "DD-r²SCAN": 10.2, "r²SCAN": 9.7}, "relaxation_volume_with_the_Fermi_level_at_the_conduction_band_Å3": {"HSE06": 22.2, "DD-r²SCAN": 21.5, "r²SCAN": 20.5}, "slopes_of_the_formation_energy": {"meV_per_%_of_biaxial_strain": {"(0 0 1)": {"HSE06": -133, "DD-r²SCAN": -137, "r²SCAN": -132}, "(0 1 0)": {"HSE06": -125, "DD-r²SCAN": -129, "r²SCAN": -110}, "(1 0 0)": {"HSE06": -80, "DD-r²SCAN": -83, "r²SCAN": -66}}, "meV_per_%_of_strain_under_uniaxial_stress": {"[1 1 0]": {"HSE06": -71, "DD-r²SCAN": -75, "r²SCAN": -68}, "[1 -1 0]": {"HSE06": -19, "DD-r²SCAN": -20, "r²SCAN": -22}, "[1 0 -1]": {"HSE06": -16, "DD-r²SCAN": -16, "r²SCAN": -12}, "[1 0 1]": {"HSE06": -69, "DD-r²SCAN": -73, "r²SCAN": -63}, "[0 1 -1]": {"HSE06": -20, "DD-r²SCAN": -21, "r²SCAN": -18}, "[0 1 1]": {"HSE06": -34, "DD-r²SCAN": -36, "r²SCAN": -27}}}}, {"charge": 1, "net_spin_μB": 0, "structure_in_HSE06": {"point_group_within_0.1_Å": "1", "in_words": "One Zr has 7 O at 2.08 to 2.20 Å, and lies 0.15 Å from a site of In, which in the perfect crystal has 6 neighbours at a mean 2.19 Å. One O lies between the sites, with 1 O at 1.44 Å, 1 Zr at 2.08 Å and 1 In at 2.13 Å. The host's other largest moves are O by 0.53 Å.", "nearest_atoms_Å": ["O -0.77 -0.12 -0.68", "Zr 0.77 0.12 0.69", "O -0.66 -1.33 0.08", "O -0.80 1.12 1.64", "O 1.91 1.24 2.06", "O 1.47 1.61 -0.64", "In -2.38 -0.22 -2.08", "O 1.44 -1.47 1.96", "O 1.86 -1.12 -0.76"]}, "Bader_charges_and_volumes_in_HSE06": "Zr +2.70 e and 9.8 Å³; O -0.69 e and 10.9 Å³", "elastic_dipole_eV": {"HSE06": [8.9, 6.7, 7.2, 0.2, 1.6, 1.6], "DD-r²SCAN": [9.8, 7.3, 8.0, 0.3, 1.9, 1.7], "r²SCAN": [9.2, 6.6, 7.3, 0.4, 1.7, 1.7]}, "relaxation_volume_Å3": {"HSE06": 7.1, "DD-r²SCAN": 7.2, "r²SCAN": 7.3}, "relaxation_volume_with_the_Fermi_level_at_the_conduction_band_Å3": {"HSE06": 13.1, "DD-r²SCAN": 12.9, "r²SCAN": 12.7}, "slopes_of_the_formation_energy": {"meV_per_%_of_biaxial_strain": {"(0 0 1)": {"HSE06": -86, "DD-r²SCAN": -91, "r²SCAN": -86}, "(0 1 0)": {"HSE06": -96, "DD-r²SCAN": -104, "r²SCAN": -98}, "(1 0 0)": {"HSE06": -51, "DD-r²SCAN": -54, "r²SCAN": -47}}, "meV_per_%_of_strain_under_uniaxial_stress": {"[1 1 0]": {"HSE06": -50, "DD-r²SCAN": -54, "r²SCAN": -51}, "[1 -1 0]": {"HSE06": -8, "DD-r²SCAN": -9, "r²SCAN": -7}, "[1 0 -1]": {"HSE06": -11, "DD-r²SCAN": -11, "r²SCAN": -11}, "[1 0 1]": {"HSE06": -54, "DD-r²SCAN": -61, "r²SCAN": -56}, "[0 1 -1]": {"HSE06": -15, "DD-r²SCAN": -15, "r²SCAN": -10}, "[0 1 1]": {"HSE06": -20, "DD-r²SCAN": -22, "r²SCAN": -22}}}}, {"charge": -1, "net_spin_μB": 0, "structure_in_HSE06": {"point_group_within_0.1_Å": "1", "in_words": "One Zr has 7 O at 2.02 to 2.37 Å, and lies 0.23 Å from a site of In, which in the perfect crystal has 6 neighbours at a mean 2.19 Å. One O lies between the sites, with 1 Zr at 2.02 Å, 2 In at 2.14 to 2.18 Å and 1 In at 2.39 Å. The host's other largest moves are O by 0.43 Å.", "nearest_atoms_Å": ["O -0.65 0.42 -0.65", "Zr 0.65 -0.42 0.65", "O -0.64 -1.96 0.12", "O -0.76 0.49 1.93", "In -2.07 -0.80 -1.68", "O 1.72 1.08 -0.50", "In 0.29 1.86 -2.00", "O 1.95 -1.68 -0.60", "O 1.92 0.63 2.17", "O 1.49 -2.07 2.13", "In -2.02 1.85 0.68"]}, "Bader_charges_and_volumes_in_HSE06": "Zr +2.72 e and 10.0 Å³; O -1.31 e and 11.4 Å³", "elastic_dipole_eV": {"HSE06": [7.6, 7.3, 7.8, -2.1, 1.7, 1.4], "DD-r²SCAN": [8.3, 8.1, 8.5, -2.1, 1.7, 1.6], "r²SCAN": [7.3, 7.0, 7.4, -1.9, 1.6, 1.4]}, "relaxation_volume_Å3": {"HSE06": 7.1, "DD-r²SCAN": 7.1, "r²SCAN": 6.9}, "relaxation_volume_with_the_Fermi_level_at_the_conduction_band_Å3": {"HSE06": 1.2, "DD-r²SCAN": 1.4, "r²SCAN": 1.5}, "slopes_of_the_formation_energy": {"meV_per_%_of_biaxial_strain": {"(0 0 1)": {"HSE06": -73, "DD-r²SCAN": -78, "r²SCAN": -69}, "(0 1 0)": {"HSE06": -83, "DD-r²SCAN": -86, "r²SCAN": -77}, "(1 0 0)": {"HSE06": -77, "DD-r²SCAN": -81, "r²SCAN": -72}}, "meV_per_%_of_strain_under_uniaxial_stress": {"[1 1 0]": {"HSE06": -43, "DD-r²SCAN": -48, "r²SCAN": -42}, "[1 -1 0], [1 0 -1]": {"HSE06": -6, "DD-r²SCAN": -6, "r²SCAN": -5}, "[1 0 1]": {"HSE06": -51, "DD-r²SCAN": -53, "r²SCAN": -47}, "[0 1 -1]": {"HSE06": -53, "DD-r²SCAN": -55, "r²SCAN": -49}, "[0 1 1]": {"HSE06": 1, "DD-r²SCAN": -1, "r²SCAN": 0}}}}], "levels": [{"transition": "(+2/+1)", "notes": ["In r²SCAN it lies outside the gap."], "above_the_valence_band_eV": {"HSE06": 0.3, "DD-r²SCAN": 0.66, "r²SCAN": -0.32}, "growth_of_its_distance_from_the_valence_band_meV_per_GPa": {"HSE06": -20, "DD-r²SCAN": -18, "r²SCAN": -15}, "growth_of_its_distance_from_the_conduction_band_meV_per_GPa": {"HSE06": 57, "DD-r²SCAN": 54, "r²SCAN": 49}}, {"transition": "(+1/-1)", "above_the_valence_band_eV": {"HSE06": 2.08, "DD-r²SCAN": 2.48, "r²SCAN": 1.25}, "growth_of_its_distance_from_the_valence_band_meV_per_GPa": {"HSE06": 0, "DD-r²SCAN": 0, "r²SCAN": -1}, "growth_of_its_distance_from_the_conduction_band_meV_per_GPa": {"HSE06": 37, "DD-r²SCAN": 36, "r²SCAN": 35}}], "agreement_of_the_methods": "Each of the defect's volumes and slopes has 3 methods. Of the 33 that aren't close to zero, they agree on every sign, and their range is a median 12% of the largest size. They agree on the order of the charges' volumes.", "series_in_HSE06": {"hydrostatic_pressure": {"volume_change_%": [-1.5, 0.0, 1.5], "pressure_GPa": [2.66, 0.0, -2.47], "band_gap_eV": [2.734, 2.637, 2.543], "charge_+2": {"change_in_formation_energy_meV": [166, 0, -162], "the_same_at_the_conduction_band_meV": [359, 0, -350], "mean_distance_from_Zr_to_its_7_nearest_O_Å": [2.117, 2.124, 2.131], "mean_distance_from_O_to_its_1_nearest_O_Å": [1.301, 1.301, 1.301]}, "charge_+1": {"change_in_formation_energy_meV": [116, 0, -110], "the_same_at_the_conduction_band_meV": [213, 0, -205], "mean_distance_from_Zr_to_its_7_nearest_O_Å": [2.115, 2.123, 2.13], "mean_distance_from_O_to_its_1_nearest_O_Å": [1.438, 1.439, 1.44]}, "charge_-1": {"change_in_formation_energy_meV": [116, 0, -114], "mean_distance_from_Zr_to_its_6_nearest_O_Å": [2.132, 2.138, 2.144], "mean_distance_from_O_to_its_1_nearest_Zr_Å": [2.014, 2.015, 2.013]}, "(+2/+1)_above_the_valence_band_eV": [0.246, 0.296, 0.347], "(+1/-1)_above_the_valence_band_eV": [2.08, 2.08, 2.079]}, "biaxial_strain_on_(0 0 1)_unless_another_is_named": {"strain_%": [-2.0, -1.0, 0.0, 1.0, 2.0], "stress_GPa": [-5.54, -2.7, 0.0, 2.56, 4.99], "volume_change_per_unit_strain": 1.02, "band_gap_eV": [2.72, 2.685, 2.637, 2.558, 2.467], "rise_of_the_valence_top_beyond_its_mean_slope_meV": [38, 15, 0, 13, 33], "charge_+2": {"plane": ["(1 0 0)", "(1 0 0)", null, "(0 0 1)", "(0 0 1)"], "change_in_formation_energy_meV": [225, 108, 0, -108, -204], "the_same_at_the_conduction_band_meV": [390, 203, 0, -267, -545], "mean_distance_from_Zr_to_its_7_nearest_O_Å": [2.116, 2.12, 2.124, 2.129, 2.134], "mean_distance_from_O_to_its_1_nearest_O_Å": [1.304, 1.302, 1.301, 1.303, 1.304]}, "charge_+1": {"plane": ["(1 0 0)", "(1 0 0)", null, "(0 1 0)", "(0 1 0)"], "change_in_formation_energy_meV": [142, 67, 0, -81, -151], "the_same_at_the_conduction_band_meV": [225, 114, 0, -160, -321], "mean_distance_from_Zr_to_its_7_nearest_O_Å": [2.113, 2.118, 2.123, 2.128, 2.134], "mean_distance_from_O_to_its_1_nearest_O_Å": [1.441, 1.44, 1.439, 1.441, 1.443]}, "charge_-1": {"plane": ["(0 0 1)", "(0 0 1)", null, "(0 1 0)", "(0 1 0)"], "change_in_formation_energy_meV": [144, 67, 0, -90, -175], "mean_distance_from_Zr_to_its_6_nearest_O_Å": [2.129, 2.134, 2.138, 2.141, 2.144], "mean_distance_from_O_to_its_1_nearest_Zr_Å": [2.019, 2.018, 2.015, 2.019, 2.012]}, "(+2/+1)_above_the_valence_band_eV": [0.213, 0.254, 0.296, 0.322, 0.349], "(+1/-1)_above_the_valence_band_eV": [2.081, 2.08, 2.08, 2.076, 2.068]}, "uniaxial_stress_along_[1 1 0]_unless_another_is_named": {"strain_%": [-1.0, 0.0, 1.0], "stress_GPa": [-1.81, 0.0, 1.74], "volume_change_per_unit_strain": 0.35, "band_gap_eV": [2.654, 2.637, 2.612], "rise_of_the_valence_top_beyond_its_mean_slope_meV": [5, 0, 3], "charge_+2": {"direction": ["[1 0 -1]", null, "[1 1 0]"], "change_in_formation_energy_meV": [25, 0, -63], "the_same_at_the_conduction_band_meV": [58, 0, -114], "mean_distance_from_Zr_to_its_7_nearest_O_Å": [2.123, 2.124, 2.126], "mean_distance_from_O_to_its_1_nearest_O_Å": [1.302, 1.301, 1.302]}, "charge_+1": {"direction": ["[1 -1 0]", null, "[1 0 1]"], "change_in_formation_energy_meV": [14, 0, -48], "the_same_at_the_conduction_band_meV": [31, 0, -73], "mean_distance_from_Zr_to_its_7_nearest_O_Å": [2.121, 2.123, 2.125], "mean_distance_from_O_to_its_1_nearest_O_Å": [1.44, 1.439, 1.44]}, "charge_-1": {"direction": ["[0 1 1]", null, "[0 1 -1]"], "change_in_formation_energy_meV": [-6, 0, -56], "mean_distance_from_Zr_to_its_6_nearest_O_Å": [2.134, 2.138, 2.137], "mean_distance_from_O_to_its_1_nearest_Zr_Å": [2.019, 2.015, 2.017]}, "(+2/+1)_above_the_valence_band_eV": [0.284, 0.296, 0.311], "(+1/-1)_above_the_valence_band_eV": [2.07, 2.08, 2.076]}}, "run_times": ["HSE06 relaxation and search for lower states of the perfect supercell, in the DFT code (160 atoms): 33 s on one H200.", "HSE06 relaxation and search for lower states, in the DFT code, 3 runs (161 atoms): 33 to 46 s each on one H100.", "HSE06 relaxations and searches for lower states under strain of the perfect supercell, in the DFT code (160 atoms): 53 s on one H100.", "HSE06 relaxations and searches for lower states under strain of the perfect supercell, in the DFT code, 9 runs (160 atoms): 51 to 116 s each on one H200.", "HSE06 relaxations and searches for lower states under strain, in the DFT code, 3 runs (161 atoms): 212 to 250 s each on one H100.", "DD-r²SCAN relaxation and search for lower states of the perfect supercell, in the DFT code (160 atoms): 50 s on one H100.", "DD-r²SCAN relaxation and search for lower states, in the DFT code, 3 runs (161 atoms): 47 to 66 s each on one H100.", "r²SCAN relaxation and search for lower states of the perfect supercell, in the DFT code (160 atoms): 91 s on 16 vCPUs (AMD EPYC).", "r²SCAN relaxation and search for lower states, in the DFT code, 3 runs (161 atoms): 182 to 346 s each on 16 vCPUs (AMD EPYC 9755, Intel Xeon 6975P-C)."]}